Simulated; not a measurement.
{"series": "Local modes of Si_C–H_i(-1) across hosts", "what_changes": "the host", "about": "These values are gathered from the members' own records, and the series may have further members that aren't given here. A pair of members is compared in the methods that have both. The methods disagree on it if two put it in opposite orders, each by more than any stated margin, and it's otherwise too close to tell if one is within that margin. Signs are counted likewise. A percentage is null where the mean size is within the margin. Agreement between methods doesn't show that they're right.", "quantities": [{"quantity": "the harmonic wavenumber of the highest local vibrational mode of the defect's light atoms and their neighbours, in cm⁻¹", "methods_and_checks": ["Plane-wave PAW DFT in VASP, by finite displacements, in cells of 64 to 224 sites. Each method relaxes the defect itself, on one fixed lattice. A mode counts as local only outside the host's phonon bands, so a defect with none may still vibrate faster than one whose mode lies in a gap between them. Another method's value is for the mode that is highest in r²SCAN, though it may not be that method's own highest. It's r²SCAN's value times their ratio, which may be from a smaller cell or fewer k-points. A small v is a vacancy. For modes of H, r²SCAN passed a check against 43 measured lines, mostly stretches, in Si, Ge, III–V and II–VI compounds and oxides. Taking the anharmonic fundamental where one is given, it was 3.3% off on average and 12% at worst, and its changes between defects in one host were 15% off, with the right sign in all 61 that were over 3%. Ten of those stretches have only a harmonic value, which was 5% too high on average. With the same anharmonic shifts, HSE06 was about 4% off (mostly too high), PBEsol 6% (mostly too low) and RPBE 3%."], "members": [{"member": "4H-SiC", "note": "In r²SCAN it lies 102% above the host's phonon bands. The light atom with the largest share is H (98%), which is nearest to Si at 1.56 Å and Si at 1.82 Å.", "r²SCAN": 1930.0, "HSE06": 1936.0, "PBEsol": 1863.0, "RPBE": 1879.0}, {"member": "diamond", "note": "In r²SCAN it lies 104% above the host's phonon bands. The light atom with the largest share is H (98%), which is nearest to Si at 1.39 Å and C at 1.61 Å.", "r²SCAN": 2756.0, "HSE06": 2800.0, "PBEsol": 2637.0, "RPBE": 2682.0}], "agreement": {"margin": 10.0, "all methods": {"on_each_member's_sign": {"agree": 2, "disagree": 0}, "on_each_pair's_order": {"agree": 1, "disagree": 0}}, "HSE06 against r²SCAN": {"on_each_member's_sign": {"agree": 2, "disagree": 0}, "on_each_pair's_order": {"agree": 1, "disagree": 0}, "mean_difference": 25.0, "mean_absolute_difference_as_percent_of_the_mean_size": 1.1, "mean_absolute_difference_in_changes_between_members_as_percent_of_their_mean_size": 4.6}, "PBEsol against r²SCAN": {"on_each_member's_sign": {"agree": 2, "disagree": 0}, "on_each_pair's_order": {"agree": 1, "disagree": 0}, "mean_difference": -93.0, "mean_absolute_difference_as_percent_of_the_mean_size": 4.0, "mean_absolute_difference_in_changes_between_members_as_percent_of_their_mean_size": 6.3}, "RPBE against r²SCAN": {"on_each_member's_sign": {"agree": 2, "disagree": 0}, "on_each_pair's_order": {"agree": 1, "disagree": 0}, "mean_difference": -62.5, "mean_absolute_difference_as_percent_of_the_mean_size": 2.7, "mean_absolute_difference_in_changes_between_members_as_percent_of_their_mean_size": 2.8}}}]}